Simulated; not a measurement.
{"formula": "KCmS4", "space_group": "P4/nbm", "property": "altermagnetism and spin splitting", "method": {"name": "r²SCAN", "program": "dft", "known_error": "Its classing of a given order agreed with a second analysis for all 137 antiferromagnets in our tests, so it is as sure as the calculated order and structure."}, "notes": ["In the calculated order, spins are opposed in all of the Cm–Cm pairs at 4.25 Å and in none at 6.01 Å. The real crystal's pattern can be another.", "The values leave out spin–orbit coupling.", "The remaining notes are on the crystal's structure and ground state.", "Nearly all the compounds of Cm from which the hull is built are copies of like elements' compounds, so a missing competing phase is likelier than usual.", "The gap in r²SCAN is typically 20 to 30% too narrow, by our tests.", "r²SCAN can choose the wrong magnetic order, or give one to a crystal that really has none."], "values": {"is_altermagnet": false, "largest_spin_moment_within_a_sphere_μB": 6.74}, "structure": {"origin_choice": 2, "cell": {"a": 6.005, "c": 7.973}, "sites": [["K", "2a", 0.25, 0.25, 0], ["Cm", "2b", 0.25, 0.25, 0.5], ["S", "8m", 0.1261, 0.8739, 0.2907]], "relaxed_in": "r²SCAN", "starting_structure": "a guess, made by putting other elements into another crystal's structure, with its cell estimated from like compounds, by learned potentials and a fit to DFT's volumes"}, "ground_state": {"method": "r²SCAN", "program": "dft", "energy_above_hull_meV_per_atom": 7, "magnetic_order": "antiferromagnetic"}, "notes_on_the_results": {"notes": ["It isn't an altermagnet, since an inversion takes one spin's atoms to the other's, which makes the two spins' bands the same at every k-point. None of the orders that were searched is one."]}}